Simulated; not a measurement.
{"formula": "Li4Ca3Sn2N6", "space_group": "C2/m", "property": "band gap", "method": {"name": "HSE06, without phonons or spin–orbit coupling, but for the values that name the coupling", "program": "dft", "known_error": "In our tests on 150 semiconductors to which it gave 1 to 4 eV, HSE06 missed the measured gap by 0.3 eV on average, and was up to about 1 eV too narrow in ionic ones."}, "notes": ["The change that spin–orbit coupling makes to the gap is from HSE06 made self-consistent with it."], "values": {"band_gap_eV": 2.46, "gap_type": "direct", "valence_top_at": "Γ", "conduction_bottom_at": "Γ", "least_direct_gap_eV": 2.46, "band_gap_with_spin_orbit_eV": 2.47, "least_direct_gap_with_spin_orbit_eV": 2.47}, "structure": {"cell": {"a": 5.894, "b": 11.01, "c": 6.255, "beta": 94.18}, "sites": [["Li", "8j", 0.1348, 0.3079, 0.8805], ["Ca", "2a", 0, 0, 0], ["Ca", "4h", 0, 0.165, 0.5], ["Sn", "4i", 0.3956, 0, 0.6963], ["N", "4i", 0.2532, 0, 0.3552], ["N", "8j", 0.2225, 0.3417, 0.1934]], "relaxed_in": "r²SCAN", "starting_structure": "a guess, made by putting other elements into a known structure and scaling its cell"}, "ground_state": {"method": "r²SCAN", "program": "dft", "energy_above_hull_meV_per_atom": 23, "band_gap_eV": 1.82, "band_gap_with_spin_orbit_eV": 1.82, "magnetic_order": "none"}, "run_times": {"this_property": ["HSE06 single point with band energies (15 atoms, 45 k-points, bands at 3 k-points): 37 s on 16 vCPUs (Intel Xeon).", "HSE06 single point (15 atoms, 3×3×3 k-mesh): 10 s on 16 vCPUs (Intel Xeon).", "HSE06+SOC single point (15 atoms, 3×3×3 k-mesh): 1.8 min on 16 vCPUs (Intel Xeon).", "Together these used 41 vCPU-minutes."]}}